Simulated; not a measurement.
{"formula": "Sc3S4", "space_group": "C2/m", "property": "phonon spectrum", "method": {"name": "harmonic phonons by finite displacements in r²SCAN", "program": "The DFT code for the forces and phonopy 4.13 for the interpolation, with our own scripts for the force constants and sums", "known_error": "In our tests on crystals that r²SCAN makes metals without moments, the entropy at 298 K was typically 2% from the measured one and at worst 13% too low (13 crystals), the highest optical frequency at Γ, without any longitudinal shift, typically 4% and at worst 14% (14), and the zone's boundary wasn't tested."}, "notes": ["The force constants are from frozen waves at 14 distinct wavevectors, on a superlattice that is at least 12 Å across.", "The electrons are smeared by 0.15 eV, which weakens any anomaly that comes from the Fermi surface.", "The sums over the modes are given whether or not the crystal survives to each temperature, and leave out anharmonicity, thermal expansion and the electrons' part.", "The k-points can move a metal's low modes far: in our tests a denser mesh raised one by half in one metal, and made a large imaginary one real in another.", "An instability that the Fermi surface causes between the calculated wavevectors could be missed, as could a weak one to a uniform strain.", "The Debye temperature is that of a Debye spectrum with the same mean frequency, and can lie far from the usual one, which rests on the sound waves.", "The dispersion's lines are in the reciprocal axes of the conventional cell, and run from Γ up to the wave that doubles the primitive cell. A point with * is interpolated, which is least sure for the lowest branches, and can make a real mode imaginary.", "Wavevectors q are in the reciprocal axes of the conventional cell."], "structure": {"cell": {"a": 12.216, "b": 3.68, "c": 6.402, "beta": 101.36}, "sites": [["Sc", "2a", 0, 0, 0], ["Sc", "4i", 0.245, 0, 0.742], ["S", "4i", 0.1302, 0, 0.3652], ["S", "4i", 0.3754, 0, 0.1214]], "relaxed_in": "r²SCAN", "starting_structure": "a guess, made by putting other elements into another crystal's structure, and relaxing or resizing it with learned potentials"}, "values": {"has_imaginary_modes": false, "highest_frequency_cm-1": 355, "optical_frequencies_at_gamma_cm-1": [147, 149, 169, 189, 192, 221, 242, 243, 250, 258, 284, 291, 301, 312, 314, 316, 338, 347], "frequencies_at_zone_boundary_cm-1": {"q = (0, 0, 1/2)": [65, 78, 116, 127, 145, 160, 167, 176, 208, 241, 243, 249, 268, 282, 288, 292, 301, 309, 328, 328, 338], "q = (1, 0, 1/2)": [74, 116, 124, 130, 130, 139, 157, 182, 211, 235, 250, 253, 262, 280, 281, 307, 308, 311, 324, 326, 338], "q = (1, 0, 0)": [90, 93, 124, 132, 136, 151, 153, 183, 193, 227, 241, 244, 255, 282, 293, 307, 310, 317, 321, 339, 353], "q = (1/2, 1/2, 1/2)": [130, 142, 149, 157, 174, 178, 193, 200, 211, 232, 243, 261, 270, 283, 290, 303, 308, 310, 323, 330, 344], "q = (1/2, 1/2, 0)": [131, 150, 157, 163, 166, 178, 193, 199, 211, 246, 261, 262, 270, 274, 283, 299, 307, 310, 314, 327, 335]}, "dispersion_cm-1": {"(ζ, 0, 0)": {"ζ = 0": [0, 0, 0, 147, 149, 169, 189, 192, 221, 242, 243, 250, 258, 284, 291, 301, 312, 314, 316, 338, 347], "ζ = 1/4*": [28, 30, 44, 146, 149, 166, 186, 189, 218, 240, 242, 249, 261, 284, 290, 302, 312, 313, 317, 336, 351], "ζ = 1/2": [56, 57, 84, 142, 147, 158, 173, 190, 208, 235, 243, 246, 261, 284, 290, 305, 310, 317, 318, 336, 355], "ζ = 3/4*": [80, 81, 116, 133, 139, 154, 160, 192, 193, 229, 242, 245, 257, 283, 292, 307, 310, 318, 320, 338, 354], "ζ = 1": [90, 93, 124, 132, 136, 151, 153, 183, 193, 227, 241, 244, 255, 282, 293, 307, 310, 317, 321, 339, 353]}, "(0, ζ, 0)": {"ζ = 0": [0, 0, 0, 147, 149, 169, 189, 192, 221, 242, 243, 250, 258, 284, 291, 301, 312, 314, 316, 338, 347], "ζ = 1/4*": [82, 98, 136, 147, 164, 172, 188, 196, 210, 237, 252, 264, 265, 271, 290, 297, 300, 311, 313, 326, 342], "ζ = 1/2": [135, 145, 155, 161, 172, 182, 185, 204, 211, 248, 256, 266, 268, 276, 280, 302, 309, 311, 312, 326, 335], "ζ = 3/4*": [107, 124, 127, 145, 158, 170, 174, 180, 193, 235, 253, 256, 264, 276, 279, 300, 302, 306, 312, 331, 336], "ζ = 1": [90, 93, 124, 132, 136, 151, 153, 183, 193, 227, 241, 244, 255, 282, 293, 307, 310, 317, 321, 339, 353]}, "(0, 0, ζ)": {"ζ = 0": [0, 0, 0, 147, 149, 169, 189, 192, 221, 242, 243, 250, 258, 284, 291, 301, 312, 314, 316, 338, 347], "ζ = 1/8*": [24, 25, 45, 143, 145, 171, 186, 192, 217, 242, 245, 250, 258, 284, 291, 301, 308, 314, 319, 335, 347], "ζ = 1/4*": [45, 49, 86, 135, 135, 174, 179, 189, 210, 242, 247, 249, 259, 283, 290, 301, 301, 313, 323, 330, 345], "ζ = 3/8*": [60, 69, 120, 123, 132, 168, 175, 177, 208, 243, 243, 249, 264, 282, 289, 294, 301, 311, 325, 329, 341], "ζ = 1/2": [65, 78, 116, 127, 145, 160, 167, 176, 208, 241, 243, 249, 268, 282, 288, 292, 301, 309, 328, 328, 338]}}, "density_of_states": {"bin_width_cm-1": 20, "percent_of_modes": [0, 0, 1, 1, 2, 3, 6, 8, 9, 8, 4, 3, 10, 10, 10, 14, 8, 2]}, "mean_frequency_cm-1": 232, "mean_frequency_by_element_cm-1": {"Sc": 204, "S": 252}, "debye_temperature_of_the_mean_frequency_K": 444, "widest_gap_cm-1": 0, "zero_point_energy_meV_per_atom": 43.1, "vibrational_free_energy_meV_per_atom": {"50 K": 43, "100 K": 41, "200 K": 29, "298 K": 8, "600 K": -99, "1000 K": -300}, "vibrational_entropy_J_per_K_mol_atoms": {"50 K": 1.1, "100 K": 5.8, "200 K": 16.8, "298 K": 25.2, "600 K": 41.6, "1000 K": 54.1}, "isochoric_heat_capacity_J_per_K_mol_atoms": {"50 K": 3.2, "100 K": 11.2, "200 K": 19.7, "298 K": 22.3, "600 K": 24.3, "1000 K": 24.7}, "isochoric_specific_heat_at_298_K_J_per_g_K": 0.594, "mean_on_site_force_constant_N_per_m": {"Sc": 124, "S": 130}, "rms_displacement_along_one_axis_at_298_K_Å": {"Sc": 0.083, "S": 0.08}, "rms_displacement_along_one_axis_at_0_K_Å": {"Sc": 0.046, "S": 0.049}, "rms_displacement_by_axis_at_298_K_Å": {"Sc": {"a": 0.085, "b": 0.082, "c": 0.082}, "S": {"a": 0.081, "b": 0.08, "c": 0.081}}}, "ground_state": {"method": "r²SCAN", "program": "dft", "energy_above_hull_meV_per_atom": 0, "magnetic_order": "none"}, "notes_on_the_results": {"notes": ["The zone's boundary is listed only where a wave doubles the cell. The softest mode there has 54% of its kinetic energy on Sc and 46% on S, and moves the atoms mostly along a.", "The spectrum has no gap wider than 6 cm⁻¹."]}, "run_times": {"this_property": ["r²SCAN single point, 135 runs: from 8 s (7 atoms, 640 k-points) to 3.5 min (28 atoms, 160 k-points) on 16 vCPUs, summing to 2.9 h.", "phonopy, phonon spectrum and thermal properties from given force constants (7 atoms): 3 s on 4 vCPUs (AMD EPYC).", "phonopy, phonon density of states from given force constants (7 atoms): 3 s on 4 vCPUs (AMD EPYC).", "phonopy, phonon dispersion from given force constants (7 atoms): 2 s on 4 vCPUs (AMD EPYC).", "Together these used 47 vCPU-hours."]}}